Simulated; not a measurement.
{"series": "Adsorption of the compounds MCl5 on fluorinated bixbyite Y₂O₃(111), with 3.1 bridging F per nm²", "what_changes": "the central atom M", "about": "These values are gathered from the members' own records, and the series may have further members that aren't given here. A pair of members is compared in the methods that have both. The methods disagree on it if two put it in opposite orders, each by more than any stated margin, and it's otherwise too close to tell if one is within that margin. Signs are counted likewise. A percentage is null where the mean size is within the margin. Agreement between methods doesn't show that they're right.", "quantities": [{"quantity": "adsorption energy, in eV", "methods_and_checks": ["Plane-wave PAW DFT, with one adsorbate in a periodic slab's cell. A learned potential proposed the poses, r²SCAN+rVV10 relaxed the best, and the other functionals took its lowest structure, which they relaxed again on metals and left as it was elsewhere, so another form may be lower in them. Each value is for the lowest structure found in which the adsorbate stays whole, counted from the clean slab and the free adsorbate, and is negative for binding. A member that reacted in every start, or in effect in its lowest structure, is missing. Reactions weren't searched for and no barrier was calculated, so a member with no remark on a lower product may be only metastable too. Members can also differ in their cell, as each one's coverage shows, and unlike surfaces in their slab's thickness and in how fully they're ended."], "members": [{"member": "MoCl5", "note": "0.5 per nm²; Mo bonded to the surface's O at 1.83 Å; its class is unchecked against measurements", "r²SCAN+rVV10": -3.33, "rev-vdW-DF2": -2.82, "RPBE-D3": -2.76, "HSE06-D3": -3.53, "ωB97M-V": -3.48}, {"member": "TaCl5", "note": "0.5 per nm²; Ta bonded to the surface's O at 1.91 Å; its class is unchecked against measurements", "r²SCAN+rVV10": -3.24, "rev-vdW-DF2": -2.74, "RPBE-D3": -2.5, "HSE06-D3": -3.51, "ωB97M-V": -3.4}, {"member": "WCl5", "note": "0.5 per nm²; W bonded to the surface's O at 1.84 Å; its class is unchecked against measurements", "r²SCAN+rVV10": -3.5, "rev-vdW-DF2": -2.97, "RPBE-D3": -2.73, "HSE06-D3": -3.73, "ωB97M-V": -3.67}], "agreement": {"margin": 0.05, "all methods": {"on_each_member's_sign": {"agree": 3, "disagree": 0}, "on_each_pair's_order": {"agree": 1, "disagree": 0, "too_close_to_tell": 2}}, "rev-vdW-DF2 against r²SCAN+rVV10": {"on_each_member's_sign": {"agree": 3, "disagree": 0}, "on_each_pair's_order": {"agree": 3, "disagree": 0}, "mean_difference": 0.513, "mean_absolute_difference_as_percent_of_the_mean_size": 15.3, "mean_absolute_difference_in_changes_between_members_as_percent_of_their_mean_size": 11.5}, "RPBE-D3 against r²SCAN+rVV10": {"on_each_member's_sign": {"agree": 3, "disagree": 0}, "on_each_pair's_order": {"agree": 2, "disagree": 0, "too_close_to_tell": 1}, "mean_difference": 0.693, "mean_absolute_difference_as_percent_of_the_mean_size": 20.7, "mean_absolute_difference_in_changes_between_members_as_percent_of_their_mean_size": 76.9}, "HSE06-D3 against r²SCAN+rVV10": {"on_each_member's_sign": {"agree": 3, "disagree": 0}, "on_each_pair's_order": {"agree": 2, "disagree": 0, "too_close_to_tell": 1}, "mean_difference": -0.233, "mean_absolute_difference_as_percent_of_the_mean_size": 7.0, "mean_absolute_difference_in_changes_between_members_as_percent_of_their_mean_size": 26.9}, "ωB97M-V against r²SCAN+rVV10": {"on_each_member's_sign": {"agree": 3, "disagree": 0}, "on_each_pair's_order": {"agree": 3, "disagree": 0}, "mean_difference": -0.16, "mean_absolute_difference_as_percent_of_the_mean_size": 4.8, "mean_absolute_difference_in_changes_between_members_as_percent_of_their_mean_size": 7.7}}}]}